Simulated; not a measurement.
{"material": "F-43m CdTe(110) on P6₃mc CdS(11-20)", "family": "junctions of semiconductors and insulators", "design": {"substrate": "CdS", "film": "CdTe", "fit": 1}, "method": "One abrupt interface between two stoichiometric slabs in vacuum, at 0 K, with the film strained to the substrate. Indices are on the axes of each space group's standard setting. Each crystal was relaxed beforehand in r²SCAN+rVV10 in VASP. The learned potential PET-MAD ranked its faces and endings, and with D3 chose the arrangement, and but for magnetic metals and some other magnets set the film's thinning and inner displacements and each slab's far face, which DFT holds as they are. r²SCAN+rVV10 in our DFT code (PAW, 480 eV, dipole correction) relaxed up to 6 Å on each side of the interface, and the same atoms of each slab alone, for up to three pairs of endings. The values are those of the pair with the highest work of separation less the cost of its two cuts, which is the potential's less what the bare slabs gain in DFT. Band edges are those of the unstrained bulk crystals in HSE06, plus any spin–orbit shift from r²SCAN in VASP, lined up by the atoms' potentials in each slab's middle, and followed to the interface along any field there.", "check_against_measurements": {"summary": "The valence offsets were compared with published measurements on 103 pairs, whatever face was measured, and the conduction offsets on 40, many of them derived from measured gaps. They were 0.91 and 0.93 eV off (root mean square). Half of the valence offsets were within 0.38 eV, but 19 missed by over 1 eV, and the worst by 3.9 eV. Sorted afterwards, those with a face that is said to be made neutral by a partly filled plane, or with a warning of a field, did no better than predicting no change, and those with a gap of over 6 eV were about 1.2 eV off. The work and the dipole are unchecked. About a fifth of the library was added after this comparison: most of its magnets, ordered alloys and semimetals, every crystal of over 24 atoms, and those with Pr, Nd or a noble gas.", "properties": {"valence offset": {"bar": "missed, with a mean error in a change of 0.92 eV, against a bar of 0.35 and 1.76 for predicting no change", "least_change_taken_as_resolved": "0.95 eV"}, "conduction offset": {"bar": "missed, with a mean error in a change of 0.70 eV, against a bar of 0.35 and 1.42 for predicting no change", "least_change_taken_as_resolved": "0.95 eV"}}}, "known_limit": "Our DFT code often warns that a k-mesh, which is shifted off Γ, lacks the crystal's symmetry. For 107 bulk crystals with that warning, the HSE06 gaps were within 0.1 eV of VASP's. Its effect on the slabs is untested.", "warnings": ["Nothing tests how far the two crystals would react in time, or whether this interface could be grown. Other faces, endings or oxygen contents can give very different values."], "caution": "Some of these results are doubtful; see the notes after them.", "substrate": {"formula": "CdS", "space_group": "P6_3mc", "lattice_lengths_A": [4.149, 4.149, 6.761], "face": "(11-20)", "cells_in_the_ending": 1, "outer_planes_before_relaxing": "Cd₂S₂, Cd₂S₂ at 2.1 Å", "on_the_relaxed_bare_face": "each element's outermost atom lies at a depth of 0.0 Å for S and 0.6 Å for Cd", "hse06_gap_eV": 2.19, "r2scan_rvv10_gap_without_spin_orbit_coupling_eV": 1.59, "spin_orbit_coupling_included": true, "bare_ionisation_energy_eV": 6.67, "bare_electron_affinity_eV": 4.48}, "film": {"formula": "CdTe", "space_group": "F-43m", "lattice_lengths_A": [6.527, 6.527, 6.527], "face": "(110)", "cells_in_the_ending": 1, "outer_planes_before_relaxing": "CdTe, CdTe at 2.3 Å", "on_the_relaxed_bare_face": "each element's outermost atom lies at a depth of 0.0 Å for Te and 0.8 Å for Cd", "note": "The lattice lengths are the unstrained crystal's, and the bare levels the strained film's.", "hse06_gap_eV": 1.29, "r2scan_rvv10_gap_without_spin_orbit_coupling_eV": 1.17, "spin_orbit_coupling_included": true, "bare_ionisation_energy_eV": 5.48, "bare_electron_affinity_eV": 4.19}, "fit": "3 cells of CdTe(110) on 2 of CdS(11-20), with [001] along [0001], in 97.2 Å² and 132 atoms; the film is strained by +3.8% and +3.6% in the plane and −3.0% along its normal", "values": {"valence_offset_eV": 1.1, "conduction_offset_eV": 0.2, "work_of_separation_J_per_m2": 0.26, "shortest_distance_across_A": 2.58, "interface_dipole_eV": -0.09, "alignment": "staggered (type II), with the lower conduction edge in CdS and the higher valence edge in CdTe"}, "standard_errors": {}, "definitions": {"valence_offset_eV": "The film's valence edge less the substrate's.", "conduction_offset_eV": "The film's conduction edge less the substrate's.", "work_of_separation_J_per_m2": "The energy to part the interface into two relaxed slabs, with the film still strained.", "shortest_distance_across_A": "The shortest distance between an atom of the substrate and one of the film.", "interface_dipole_eV": "How far joining raises the film's levels against the substrate's, from where a common vacuum level puts them."}, "search": ["the learned potential PET-MAD, with D3's dispersion, relaxed 32 placings, and has a work of separation of 0.26 J/m² for this one", "CdS ends, before relaxing and in one cell of its face, in Cd₂S₂, Cd₂S₂ at 2.1 Å", "CdTe ends, before relaxing and in one cell of its face, in CdTe, CdTe at 2.3 Å"], "other_endings": [], "bonding": "shortest distance across 2.58 Å (Cd–S, the film's atom first); contacts within 1.17 times their covalent radii and 0.7 Å of both atoms' shortest: Cd–S 3.1 per nm² at 2.58–2.74 Å, Te–Cd 3.1 per nm² at 2.84–2.96 Å", "structure": {"cell_A": [[6.761, 0.0, 0.0], [0.0, 14.373, 0.0], [0.0, 0.0, 53.76]], "symbols": "Cd Cd S S Cd Cd S S Cd Cd S S Cd Cd S S Cd Cd S S Cd Cd S S Cd Cd S S Cd Cd S S Cd Cd S S Cd Cd S S Cd Cd S S Cd Cd S S Cd Cd S S Cd Cd S S Cd Cd S S Cd Cd S S Cd Cd S S Cd Cd S S Cd Te Cd Te Cd Te Cd Te Cd Te Cd Te Cd Te Cd Te Cd Te Cd Te Cd Te Cd Te Cd Te Cd Te Cd Te Cd Te Cd Te Cd Te Cd Te Cd Te Cd Te Cd Te Cd Te Cd Te Cd Te Cd Te Cd Te Cd Te Cd Te Cd Te", "substrate_atoms": 72, "positions_from_the_learned_potential_A": [[6.43, 4.38, 7.9], [3.05, 2.8, 7.9], [4.12, 4.92, 7.28], [0.74, 2.27, 7.28], [6.75, 1.17, 9.4], [3.37, 6.02, 9.4], [4.19, 1.24, 9.5], [0.81, 5.95, 9.5], [6.74, 4.77, 11.59], [3.36, 2.42, 11.59], [4.19, 4.81, 11.52], [0.81, 2.37, 11.52], [0.0, 1.2, 13.62], [3.38, 5.99, 13.62], [4.22, 1.2, 13.62], [0.84, 5.99, 13.62], [0.0, 4.79, 15.7], [3.38, 2.4, 15.7], [4.22, 4.79, 15.7], [0.84, 2.4, 15.7], [0.0, 1.2, 17.77], [3.38, 5.99, 17.77], [4.22, 1.2, 17.77], [0.84, 5.99, 17.77], [0.04, 4.89, 19.91], [3.42, 2.43, 19.79], [4.24, 4.84, 19.9], [0.88, 2.5, 19.75], [0.12, 1.15, 21.72], [3.38, 6.15, 21.89], [4.33, 1.21, 21.85], [0.84, 6.06, 22.01], [0.21, 4.68, 24.04], [3.41, 2.96, 23.32], [4.43, 5.08, 24.06], [1.07, 2.28, 23.74], [6.43, 11.57, 7.9], [3.05, 9.99, 7.9], [4.12, 12.1, 7.28], [0.74, 9.46, 7.28], [6.75, 8.35, 9.4], [3.37, 13.21, 9.4], [4.19, 8.43, 9.5], [0.81, 13.13, 9.5], [6.74, 11.95, 11.59], [3.36, 9.6, 11.59], [4.19, 12.0, 11.52], [0.81, 9.56, 11.52], [0.0, 8.38, 13.62], [3.38, 13.18, 13.62], [4.22, 8.38, 13.62], [0.84, 13.18, 13.62], [0.0, 11.98, 15.7], [3.38, 9.58, 15.7], [4.22, 11.98, 15.7], [0.84, 9.58, 15.7], [0.0, 8.38, 17.77], [3.38, 13.18, 17.77], [4.22, 8.38, 17.77], [0.84, 13.18, 17.77], [6.74, 11.93, 19.8], [3.36, 9.63, 19.81], [4.2, 12.03, 19.88], [0.82, 9.56, 19.83], [6.68, 8.5, 21.96], [3.37, 13.19, 22.01], [4.12, 8.52, 21.96], [0.85, 13.15, 21.84], [6.71, 12.08, 23.95], [2.98, 9.66, 23.91], [4.17, 11.98, 24.06], [0.49, 9.67, 24.03], [6.2, 8.84, 45.72], [4.96, 6.45, 46.48], [3.34, 6.44, 44.18], [1.73, 8.84, 44.1], [6.69, 8.82, 41.87], [5.08, 6.43, 41.87], [3.31, 6.43, 39.64], [1.7, 8.82, 39.63], [6.69, 8.82, 37.4], [5.08, 6.43, 37.4], [3.31, 6.43, 35.16], [1.7, 8.82, 35.16], [6.69, 8.82, 32.92], [5.08, 6.43, 32.92], [3.31, 6.43, 30.68], [1.7, 8.82, 30.68], [0.2, 8.82, 28.21], [5.23, 6.47, 28.55], [3.62, 6.18, 26.28], [2.64, 8.82, 26.72], [6.2, 13.63, 45.72], [4.96, 11.24, 46.48], [3.34, 11.23, 44.18], [1.73, 13.63, 44.1], [6.69, 13.62, 41.87], [5.08, 11.22, 41.87], [3.31, 11.22, 39.64], [1.7, 13.62, 39.63], [6.69, 13.62, 37.4], [5.08, 11.22, 37.4], [3.31, 11.22, 35.16], [1.7, 13.62, 35.16], [6.69, 13.62, 32.92], [5.08, 11.22, 32.92], [3.31, 11.22, 30.68], [1.7, 13.62, 30.68], [6.48, 13.78, 28.63], [5.25, 11.23, 28.56], [3.44, 11.69, 26.52], [1.25, 13.44, 26.24], [6.2, 4.05, 45.72], [4.96, 1.65, 46.48], [3.34, 1.65, 44.18], [1.73, 4.05, 44.1], [6.69, 4.03, 41.87], [5.08, 1.64, 41.87], [3.31, 1.64, 39.64], [1.7, 4.03, 39.63], [6.69, 4.03, 37.4], [5.08, 1.64, 37.4], [3.31, 1.64, 35.16], [1.7, 4.03, 35.16], [6.69, 4.03, 32.92], [5.08, 1.64, 32.92], [3.31, 1.64, 30.68], [1.7, 4.03, 30.68], [6.37, 3.9, 28.75], [4.74, 1.65, 28.2], [2.04, 1.73, 26.25], [1.43, 4.43, 26.6]], "relaxed_positions_A": [[6.43, 4.38, 7.9], [3.05, 2.8, 7.9], [4.12, 4.92, 7.28], [0.74, 2.27, 7.28], [6.75, 1.17, 9.4], [3.37, 6.02, 9.4], [4.19, 1.24, 9.5], [0.81, 5.95, 9.5], [6.74, 4.77, 11.59], [3.36, 2.42, 11.59], [4.19, 4.81, 11.52], [0.81, 2.37, 11.52], [0.0, 1.2, 13.62], [3.38, 5.99, 13.62], [4.22, 1.2, 13.62], [0.84, 5.99, 13.62], [0.0, 4.79, 15.7], [3.38, 2.4, 15.7], [4.22, 4.79, 15.7], [0.84, 2.4, 15.7], [0.0, 1.2, 17.77], [3.38, 5.99, 17.77], [4.22, 1.2, 17.77], [0.84, 5.99, 17.77], [0.04, 4.89, 19.91], [3.42, 2.43, 19.79], [4.24, 4.84, 19.9], [0.88, 2.5, 19.75], [0.12, 1.15, 21.72], [3.38, 6.15, 21.89], [4.33, 1.21, 21.85], [0.84, 6.06, 22.01], [0.21, 4.68, 24.04], [3.41, 2.96, 23.32], [4.43, 5.08, 24.06], [1.07, 2.28, 23.74], [6.43, 11.57, 7.9], [3.05, 9.99, 7.9], [4.12, 12.1, 7.28], [0.74, 9.46, 7.28], [6.75, 8.35, 9.4], [3.37, 13.21, 9.4], [4.19, 8.43, 9.5], [0.81, 13.13, 9.5], [6.74, 11.95, 11.59], [3.36, 9.6, 11.59], [4.19, 12.0, 11.52], [0.81, 9.56, 11.52], [0.0, 8.38, 13.62], [3.38, 13.18, 13.62], [4.22, 8.38, 13.62], [0.84, 13.18, 13.62], [0.0, 11.98, 15.7], [3.38, 9.58, 15.7], [4.22, 11.98, 15.7], [0.84, 9.58, 15.7], [0.0, 8.38, 17.77], [3.38, 13.18, 17.77], [4.22, 8.38, 17.77], [0.84, 13.18, 17.77], [6.74, 11.93, 19.8], [3.36, 9.63, 19.81], [4.2, 12.03, 19.88], [0.82, 9.56, 19.83], [6.68, 8.5, 21.96], [3.37, 13.19, 22.01], [4.12, 8.52, 21.96], [0.85, 13.15, 21.84], [6.71, 12.08, 23.95], [2.98, 9.66, 23.91], [4.17, 11.98, 24.06], [0.49, 9.67, 24.03], [6.2, 8.84, 45.72], [4.96, 6.45, 46.48], [3.34, 6.44, 44.18], [1.73, 8.84, 44.1], [6.69, 8.82, 41.87], [5.08, 6.43, 41.87], [3.31, 6.43, 39.64], [1.7, 8.82, 39.63], [6.69, 8.82, 37.4], [5.08, 6.43, 37.4], [3.31, 6.43, 35.16], [1.7, 8.82, 35.16], [6.69, 8.82, 32.92], [5.08, 6.43, 32.92], [3.31, 6.43, 30.68], [1.7, 8.82, 30.68], [0.2, 8.82, 28.21], [5.23, 6.47, 28.55], [3.62, 6.18, 26.28], [2.64, 8.82, 26.72], [6.2, 13.63, 45.72], [4.96, 11.24, 46.48], [3.34, 11.23, 44.18], [1.73, 13.63, 44.1], [6.69, 13.62, 41.87], [5.08, 11.22, 41.87], [3.31, 11.22, 39.64], [1.7, 13.62, 39.63], [6.69, 13.62, 37.4], [5.08, 11.22, 37.4], [3.31, 11.22, 35.16], [1.7, 13.62, 35.16], [6.69, 13.62, 32.92], [5.08, 11.22, 32.92], [3.31, 11.22, 30.68], [1.7, 13.62, 30.68], [6.48, 13.78, 28.63], [5.25, 11.23, 28.56], [3.44, 11.69, 26.52], [1.25, 13.44, 26.24], [6.2, 4.05, 45.72], [4.96, 1.65, 46.48], [3.34, 1.65, 44.18], [1.73, 4.05, 44.1], [6.69, 4.03, 41.87], [5.08, 1.64, 41.87], [3.31, 1.64, 39.64], [1.7, 4.03, 39.63], [6.69, 4.03, 37.4], [5.08, 1.64, 37.4], [3.31, 1.64, 35.16], [1.7, 4.03, 35.16], [6.69, 4.03, 32.92], [5.08, 1.64, 32.92], [3.31, 1.64, 30.68], [1.7, 4.03, 30.68], [6.37, 3.9, 28.75], [4.74, 1.65, 28.2], [2.04, 1.73, 26.25], [1.43, 4.43, 26.6]], "largest_force_eV_per_A": 0.079}, "notes_on_the_results": {"warnings": ["The joined cell has rearranged, moving an atom of Cd in CdTe by 1.3 Å, and another search could end elsewhere."]}, "run_times": ["structure search with the learned potential PET-MAD and D3 (132 atoms): 266 s on 16 vCPUs (AMD EPYC).", "r²SCAN+rVV10 potentials and edges of a bulk crystal in our DFT code, 2 runs (2 to 4 atoms): 4 to 5 s each on 16 vCPUs (AMD EPYC, Intel Xeon).", "HSE06 band edges of a bulk crystal in our DFT code, 2 runs (2 to 4 atoms): 9 to 23 s each on 16 vCPUs (AMD EPYC, Intel Xeon).", "r²SCAN+rVV10 relaxation of a slab in our DFT code, 3 runs (60 to 132 atoms): 50 to 323 s each on 16 vCPUs (AMD EPYC, Intel Xeon).", "r²SCAN+rVV10 single point of a slab in our DFT code, 3 runs (60 to 132 atoms): 37 to 387 s each on 16 vCPUs (AMD EPYC, Intel Xeon)."]}